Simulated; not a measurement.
{"step": "cyclo[CCHCHCHCH]* → CHCHCHCHC*", "face": "C54-TiSi₂(111)", "method": "r²SCAN+rVV10 single points in two plane-wave PAW programs, our DFT code and VASP 6.6.1 (at 600 eV, mostly on its GW or hard potentials, with real-space projectors and from a rough start in RPBE), on a saddle and the minima on its two sides, as rev-vdW-DF2 made them from a learned potential's path. They share the slab of 72 atoms, the k-mesh and the smearing. Both values are without spin, so that they can be compared. rev-vdW-DF2 found no moment at the saddle, though r²SCAN may have a lower, magnetic state. The minima needn't be the lowest states of the reactants and products, and a star marks what is adsorbed. This tests the programs, and says nothing of the functional's own error.", "bonded": {"before": "C to 2 Si and 1 Ti; C to 1 Si; C to 1 Ti", "top": "C to 2 Si and 1 Ti; C to 1 Si; C to 1 Si and 1 Ti", "after": "C to 2 Si and 1 Ti; C to 1 Si and 1 Ti"}, "top_above_the_minimum_before_it_eV": {"our DFT code": 1.134, "VASP": 1.133, "difference": "0.001 eV, 0.1% of their mean size"}, "top_above_the_minimum_after_it_eV": {"our DFT code": 0.505, "VASP": 0.504, "difference": "0.001 eV, 0.2% of their mean size"}, "run_times": ["r²SCAN+rVV10 single point on a slab in our DFT code, with a search for lower electronic states, 3 runs (81 atoms): 99 to 166 s each on 16 vCPUs (AMD EPYC)."]}